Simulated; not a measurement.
{"material": "Im-3m Na(110) on P6₃/mmc MoS₂(0001)", "family": "metals on semiconductors and insulators", "design": {"substrate": "MoS2", "film": "Na", "fit": 1}, "method": "One abrupt interface between two stoichiometric slabs in vacuum, at 0 K, with the film strained to the substrate. Indices are on the axes of each space group's standard setting. Each crystal was relaxed beforehand in r²SCAN+rVV10 in VASP. The learned potential PET-MAD ranked its faces and endings, and with D3 chose the arrangement, and but for magnetic metals and some other magnets set the film's thinning and inner displacements and each slab's far face, which DFT holds as they are. r²SCAN+rVV10 in our DFT code (PAW, 480 eV, dipole correction) relaxed up to 6 Å on each side of the interface, and the same atoms of each slab alone, for up to three pairs of endings. The values are those of the pair with the highest work of separation less the cost of its two cuts, which is the potential's less what the bare slabs gain in DFT. Band edges are those of the unstrained bulk crystals in HSE06, plus any spin–orbit shift from r²SCAN in VASP, lined up by the atoms' potentials in each slab's middle, and followed to the interface along any field there.", "check_against_measurements": {"summary": "The barriers were compared with published measurements on 249 pairs, whatever face was measured and with a pair's two barriers related by its measured gap, and were 0.45 eV off for electrons and 0.53 for holes (root mean square), with the largest misses on wide gaps. Their differences between two substrates under one metal beat predicting none, though for electrons only narrowly without the gaps of over 5 eV, but those between two metals on one substrate didn't: they were 0.44 eV off against 0.38, though 70% of those measured at 0.2 eV or more had the right sign. The works were compared with those of 62 pairs, mostly from liquid drops on ceramics or glass and then raised by 28% (the median by which the solid metals' calculated surface energies exceed their liquids' measured surface tensions), and were 0.76 J/m² too high on average, most of all on nitrides, SiC and diamond, and their differences were worse than predicting none (1.04 against 0.54 J/m²). The dipole is unchecked. Where two metals' barriers were calculated to differ by 0.65 eV or more, the measured difference was typically a third of that, so a ranking of metals is the calculation's, and may not hold in real contacts. The 25 electron barriers that were calculated at 0.6 eV or less, with 1.5 eV or more for holes, were 0.5 eV too low on average. About a fifth of the library was added after this comparison: most of its magnets, ordered alloys and semimetals, every crystal of over 24 atoms, and those with Pr, Nd or a noble gas. Eleven electron barriers with those metals, seven of them Cr's, were then 0.77 eV off, or 0.43 without Cr on BN, which was 2.2 eV too low. Three more were stopped unfinished.", "properties": {"electron barrier": {"bar": "missed, with an error in a change of substrate of 0.63 eV, against a bar of 0.40 and 1.31 for predicting no change", "least_change_taken_as_resolved": "0.65 eV"}, "hole barrier": {"bar": "missed, with an error in a change of substrate of 0.80 eV, against a bar of 0.40 and 1.71 for predicting no change", "least_change_taken_as_resolved": "0.8 eV"}}, "failed": {"a barrier's change between two metals on one substrate": "an error of 0.44 eV, against a bar of 0.40 and 0.38 for predicting no change", "work of separation": "an error in a change of 1.04 J/m², against a bar of 0.45 and 0.54 for predicting no change"}}, "known_limit": "Against measurements of liquid metals on crystals with a gap, this method's works of separation did worse than predicting no change. They are those of ideal, clean faces, and can be many times the measured ones, above all on diamond, SiC and nitrides.", "warnings": ["Nothing tests how far the two crystals would react in time, or whether this interface could be grown. Other faces, endings or oxygen contents can give very different values."], "substrate": {"formula": "MoS2", "space_group": "P6_3/mmc", "lattice_lengths_A": [3.175, 3.175, 12.402], "face": "(0001)", "cells_in_the_ending": 1, "outer_planes_before_relaxing": "S, Mo at 1.6 Å", "on_the_relaxed_bare_face": "each element's outermost atom lies at a depth of 0.0 Å for S and 1.6 Å for Mo", "hse06_gap_eV": 1.45, "r2scan_rvv10_gap_without_spin_orbit_coupling_eV": 1.01, "spin_orbit_coupling_included": true, "bare_ionisation_energy_eV": 5.73, "bare_electron_affinity_eV": 4.29}, "film": {"formula": "Na", "space_group": "Im-3m", "lattice_lengths_A": [4.183, 4.183, 4.183], "face": "(110)", "cells_in_the_ending": 1, "outer_planes_before_relaxing": "Na, Na at 3.0 Å", "note": "The lattice lengths are the unstrained crystal's, and the bare levels the strained film's.", "bare_work_function_eV": 2.97}, "fit": "8 cells of Na(110) on 11 of MoS₂(0001), with [001] along [5-4-10], in 96.0 Å² and 164 atoms; the film is strained by +1.7% and −4.6% in the plane and +0.8% along its normal", "values": {"electron_barrier_eV": 0.43, "hole_barrier_eV": 1.02, "work_of_separation_J_per_m2": 0.75, "shortest_distance_across_A": 2.72, "interface_dipole_eV": -1.75}, "standard_errors": {}, "definitions": {"electron_barrier_eV": "The substrate's conduction edge less the Fermi level.", "hole_barrier_eV": "The Fermi level less the substrate's valence edge.", "work_of_separation_J_per_m2": "The energy to part the interface into two relaxed slabs, with the film still strained.", "shortest_distance_across_A": "The shortest distance between an atom of the substrate and one of the film.", "interface_dipole_eV": "How far joining raises the film's levels against the substrate's, from where a common vacuum level puts them."}, "search": ["the learned potential PET-MAD, with D3's dispersion, relaxed 32 placings, and has a work of separation of 1.14 J/m² for this one", "MoS₂ ends, before relaxing and in one cell of its face, in S, Mo at 1.6 Å"], "other_endings": [], "bonding": "shortest distance across 2.72 Å (Na–S, the film's atom first); contacts within 1.17 times their covalent radii and 0.7 Å of both atoms' shortest: Na–S 20.8 per nm² at 2.72–3.14 Å", "structure": {"cell_A": [[-1.587, 8.248, 0.0], [-11.112, -2.749, 0.0], [0.0, 0.0, 46.08]], "symbols": "S Mo S S Mo S S Mo S S Mo S S Mo S S Mo S S Mo S S Mo S S Mo S S Mo S S Mo S S Mo S S Mo S S Mo S S Mo S S Mo S S Mo S S Mo S S Mo S S Mo S S Mo S S Mo S S Mo S S Mo S S Mo S S Mo S S Mo S S Mo S S Mo S S Mo S S Mo S S Mo S S Mo S S Mo S S Mo S S Mo S S Mo S S Mo S S Mo S S Mo S S Mo S S Mo S S Mo S S Mo S Na Na Na Na Na Na Na Na Na Na Na Na Na Na Na Na Na Na Na Na Na Na Na Na Na Na Na Na Na Na Na Na", "substrate_atoms": 132, "positions_from_the_learned_potential_A": [[-7.94, 0.92, 6.6], [-9.53, 1.83, 8.16], [-7.94, 0.92, 9.71], [-9.52, 1.83, 12.76], [-7.94, 0.92, 14.32], [-9.52, 1.83, 15.87], [-7.94, 0.92, 18.96], [-9.52, 1.83, 20.52], [-7.94, 0.92, 22.07], [-9.52, 1.83, 25.05], [-7.94, 0.91, 26.63], [-9.5, 1.83, 28.19], [-9.53, 3.67, 6.6], [-11.11, 4.58, 8.16], [-9.53, 3.67, 9.71], [-11.11, 4.58, 12.76], [-9.52, 3.67, 14.32], [-11.11, 4.58, 15.87], [-9.52, 3.67, 18.96], [-11.11, 4.58, 20.52], [-9.52, 3.67, 22.07], [-11.11, 4.57, 25.05], [-9.51, 3.66, 26.62], [-11.11, 4.54, 28.17], [-4.76, 0.92, 6.6], [-6.35, 1.83, 8.16], [-4.76, 0.92, 9.71], [-6.35, 1.83, 12.76], [-4.76, 0.92, 14.32], [-6.35, 1.83, 15.87], [-4.76, 0.92, 18.96], [-6.35, 1.83, 20.52], [-4.76, 0.92, 22.07], [-6.35, 1.84, 25.06], [-4.77, 0.93, 26.62], [-6.36, 1.84, 28.2], [-6.35, 3.67, 6.6], [-7.94, 4.58, 8.16], [-6.35, 3.67, 9.71], [-7.94, 4.58, 12.76], [-6.35, 3.67, 14.32], [-7.94, 4.58, 15.87], [-6.35, 3.67, 18.96], [-7.94, 4.58, 20.52], [-6.35, 3.67, 22.07], [-7.93, 4.58, 25.06], [-6.34, 3.67, 26.63], [-7.92, 4.61, 28.18], [-7.94, 6.42, 6.6], [-7.94, -0.92, 8.16], [-7.94, 6.42, 9.71], [-7.94, -0.92, 12.76], [-7.94, 6.42, 14.32], [-7.94, -0.92, 15.87], [-7.94, 6.42, 18.96], [-7.94, -0.92, 20.52], [-7.94, 6.42, 22.07], [-7.94, -0.92, 25.06], [-7.93, 6.42, 26.62], [-7.95, -0.94, 28.18], [-1.59, 0.92, 6.6], [-3.18, 1.83, 8.16], [-1.59, 0.92, 9.71], [-3.17, 1.83, 12.76], [-1.59, 0.92, 14.32], [-3.17, 1.83, 15.87], [-1.59, 0.92, 18.96], [-3.17, 1.83, 20.52], [-1.59, 0.92, 22.07], [-3.17, 1.84, 25.06], [-1.58, 0.91, 26.62], [-3.18, 1.84, 28.18], [-3.18, 3.67, 6.6], [-4.76, 4.58, 8.16], [-3.18, 3.67, 9.71], [-4.76, 4.58, 12.76], [-3.17, 3.67, 14.32], [-4.76, 4.58, 15.87], [-3.17, 3.67, 18.96], [-4.76, 4.58, 20.52], [-3.17, 3.67, 22.07], [-4.76, 4.59, 25.06], [-3.18, 3.67, 26.63], [-4.75, 4.6, 28.2], [-4.76, 6.42, 6.6], [-4.76, -0.92, 8.16], [-4.76, 6.42, 9.71], [-4.76, -0.92, 12.76], [-4.76, 6.42, 14.32], [-4.76, -0.92, 15.87], [-4.76, 6.42, 18.96], [-4.76, -0.92, 20.52], [-4.76, 6.42, 22.07], [-4.76, -0.91, 25.06], [-4.76, 6.42, 26.63], [-4.76, -0.88, 28.18], [-9.53, -1.83, 6.6], [-11.11, -0.92, 8.16], [-9.53, -1.83, 9.71], [-11.11, -0.92, 12.76], [-9.52, -1.83, 14.32], [-11.11, -0.92, 15.87], [-9.52, -1.83, 18.96], [-11.11, -0.92, 20.52], [-9.52, -1.83, 22.07], [-11.11, -0.92, 25.05], [-9.53, -1.85, 26.62], [-11.11, -0.94, 28.2], [-11.11, 0.92, 6.6], [-1.59, 4.58, 8.16], [-11.11, 0.92, 9.71], [-1.59, 4.58, 12.76], [-11.11, 0.92, 14.32], [-1.59, 4.58, 15.87], [-11.11, 0.92, 18.96], [-1.59, 4.58, 20.52], [-11.11, 0.92, 22.07], [-1.58, 4.57, 25.06], [-11.1, 0.9, 26.62], [-1.57, 4.57, 28.18], [-1.59, 6.42, 6.6], [-3.18, 7.33, 8.16], [-1.59, 6.42, 9.71], [-3.17, 7.33, 12.76], [-1.59, 6.42, 14.32], [-3.17, 7.33, 15.87], [-1.59, 6.42, 18.96], [-3.17, 7.33, 20.52], [-1.59, 6.42, 22.07], [-3.18, 7.33, 25.06], [-1.58, 6.41, 26.62], [-3.17, 7.32, 28.19], [-8.64, 5.94, 39.48], [-8.25, 3.88, 36.5], [-8.65, 5.92, 33.48], [-8.6, 3.34, 30.53], [-3.09, 7.32, 39.48], [-2.69, 5.25, 36.5], [-3.08, 7.35, 33.64], [-2.69, 5.63, 30.52], [-10.23, -0.93, 39.48], [-11.42, 5.25, 36.5], [-10.23, -0.87, 33.6], [-9.51, -2.31, 30.47], [-7.85, 1.82, 39.48], [-7.45, -0.25, 36.5], [-7.84, 1.81, 33.64], [-6.99, 0.16, 30.53], [-4.68, 0.45, 39.48], [-5.87, 6.63, 36.5], [-4.65, 0.4, 33.45], [-6.2, 5.9, 30.49], [-2.3, 3.19, 39.48], [-1.9, 1.13, 36.5], [-2.29, 3.18, 33.45], [-1.96, 0.77, 30.45], [-11.03, 3.19, 39.48], [-10.63, 1.13, 36.5], [-11.05, 3.22, 33.44], [-10.98, 0.9, 30.38], [-5.47, 4.57, 39.48], [-5.07, 2.5, 36.5], [-5.44, 4.53, 33.62], [-4.78, 2.72, 30.43]], "relaxed_positions_A": [[-7.94, 0.92, 6.6], [-9.53, 1.83, 8.16], [-7.94, 0.92, 9.71], [-9.52, 1.83, 12.76], [-7.94, 0.92, 14.32], [-9.52, 1.83, 15.87], [-7.94, 0.92, 18.96], [-9.52, 1.83, 20.52], [-7.94, 0.92, 22.07], [-9.52, 1.81, 25.11], [-7.94, 0.9, 26.67], [-9.5, 1.82, 28.25], [-9.53, 3.67, 6.6], [-11.11, 4.58, 8.16], [-9.53, 3.67, 9.71], [-11.11, 4.58, 12.76], [-9.52, 3.67, 14.32], [-11.11, 4.58, 15.87], [-9.52, 3.67, 18.96], [-11.11, 4.58, 20.52], [-9.52, 3.67, 22.07], [-11.11, 4.56, 25.11], [-9.51, 3.65, 26.66], [-11.1, 4.54, 28.23], [-4.76, 0.92, 6.6], [-6.35, 1.83, 8.16], [-4.76, 0.92, 9.71], [-6.35, 1.83, 12.76], [-4.76, 0.92, 14.32], [-6.35, 1.83, 15.87], [-4.76, 0.92, 18.96], [-6.35, 1.83, 20.52], [-4.76, 0.92, 22.07], [-6.36, 1.83, 25.1], [-4.77, 0.92, 26.66], [-6.36, 1.83, 28.26], [-6.35, 3.67, 6.6], [-7.94, 4.58, 8.16], [-6.35, 3.67, 9.71], [-7.94, 4.58, 12.76], [-6.35, 3.67, 14.32], [-7.94, 4.58, 15.87], [-6.35, 3.67, 18.96], [-7.94, 4.58, 20.52], [-6.35, 3.67, 22.07], [-7.93, 4.57, 25.1], [-6.34, 3.66, 26.67], [-7.92, 4.6, 28.23], [-7.94, 6.42, 6.6], [-7.94, -0.92, 8.16], [-7.94, 6.42, 9.71], [-7.94, -0.92, 12.76], [-7.94, 6.42, 14.32], [-7.94, -0.92, 15.87], [-7.94, 6.42, 18.96], [-7.94, -0.92, 20.52], [-7.94, 6.42, 22.07], [-7.95, -0.93, 25.11], [-7.93, 6.41, 26.65], [-7.94, -0.95, 28.24], [-1.59, 0.92, 6.6], [-3.18, 1.83, 8.16], [-1.59, 0.92, 9.71], [-3.17, 1.83, 12.76], [-1.59, 0.92, 14.32], [-3.17, 1.83, 15.87], [-1.59, 0.92, 18.96], [-3.17, 1.83, 20.52], [-1.59, 0.92, 22.07], [-3.16, 1.83, 25.12], [-1.58, 0.9, 26.68], [-3.19, 1.83, 28.24], [-3.18, 3.67, 6.6], [-4.76, 4.58, 8.16], [-3.18, 3.67, 9.71], [-4.76, 4.58, 12.76], [-3.17, 3.67, 14.32], [-4.76, 4.58, 15.87], [-3.17, 3.67, 18.96], [-4.76, 4.58, 20.52], [-3.17, 3.67, 22.07], [-4.76, 4.58, 25.11], [-3.18, 3.67, 26.67], [-4.76, 4.59, 28.27], [-4.76, 6.42, 6.6], [-4.76, -0.92, 8.16], [-4.76, 6.42, 9.71], [-4.76, -0.92, 12.76], [-4.76, 6.42, 14.32], [-4.76, -0.92, 15.87], [-4.76, 6.42, 18.96], [-4.76, -0.92, 20.52], [-4.76, 6.42, 22.07], [-4.76, -0.91, 25.1], [-4.77, 6.41, 26.67], [-4.77, -0.9, 28.23], [-9.53, -1.83, 6.6], [-11.11, -0.92, 8.16], [-9.53, -1.83, 9.71], [-11.11, -0.92, 12.76], [-9.52, -1.83, 14.32], [-11.11, -0.92, 15.87], [-9.52, -1.83, 18.96], [-11.11, -0.92, 20.52], [-9.52, -1.83, 22.07], [-11.11, -0.93, 25.11], [-9.54, -1.85, 26.67], [-11.11, -0.95, 28.28], [-11.11, 0.92, 6.6], [-1.59, 4.58, 8.16], [-11.11, 0.92, 9.71], [-1.59, 4.58, 12.76], [-11.11, 0.92, 14.32], [-1.59, 4.58, 15.87], [-11.11, 0.92, 18.96], [-1.59, 4.58, 20.52], [-11.11, 0.92, 22.07], [-1.58, 4.56, 25.12], [-11.1, 0.89, 26.68], [-1.58, 4.56, 28.24], [-1.59, 6.42, 6.6], [-3.18, 7.33, 8.16], [-1.59, 6.42, 9.71], [-3.17, 7.33, 12.76], [-1.59, 6.42, 14.32], [-3.17, 7.33, 15.87], [-1.59, 6.42, 18.96], [-3.17, 7.33, 20.52], [-1.59, 6.42, 22.07], [-3.18, 7.32, 25.11], [-1.59, 6.41, 26.67], [-3.18, 7.31, 28.26], [-8.64, 5.96, 39.55], [-8.24, 3.89, 36.57], [-8.64, 5.93, 33.52], [-8.68, 3.41, 30.59], [-3.09, 7.33, 39.55], [-2.69, 5.26, 36.57], [-3.07, 7.35, 33.67], [-2.64, 5.67, 30.58], [-10.23, -0.92, 39.55], [-11.42, 5.26, 36.57], [-10.23, -0.86, 33.63], [-9.51, -2.28, 30.55], [-7.85, 1.83, 39.55], [-7.45, -0.23, 36.57], [-7.84, 1.83, 33.65], [-7.04, 0.19, 30.59], [-4.67, 0.46, 39.55], [-5.86, 6.64, 36.57], [-4.64, 0.4, 33.48], [-6.19, 5.96, 30.57], [-2.29, 3.21, 39.55], [-1.9, 1.14, 36.57], [-2.29, 3.19, 33.48], [-1.95, 0.79, 30.52], [-11.02, 3.21, 39.55], [-10.63, 1.14, 36.57], [-11.05, 3.23, 33.49], [-11.02, 0.93, 30.47], [-5.47, 4.58, 39.55], [-5.07, 2.52, 36.57], [-5.44, 4.54, 33.65], [-4.77, 2.73, 30.5]], "largest_force_eV_per_A": 0.018}, "run_times": ["structure search with the learned potential PET-MAD and D3 (164 atoms): 171 s on 16 vCPUs (Intel Xeon).", "r²SCAN+rVV10 potentials and edges of a bulk crystal in our DFT code (6 atoms): 5 s on 16 vCPUs (Intel Xeon).", "HSE06 band edges of a bulk crystal in our DFT code (6 atoms): 6 s on 16 vCPUs (AMD EPYC).", "r²SCAN+rVV10 relaxation of a slab in our DFT code, 3 runs (32 to 164 atoms): 24 to 342 s each on 16 vCPUs (AMD EPYC, Intel Xeon).", "r²SCAN+rVV10 single point of a slab in our DFT code (164 atoms): 159 s on 60 vCPUs (AMD EPYC).", "r²SCAN+rVV10 single point of a slab in our DFT code, 2 runs (32 to 132 atoms): 11 to 183 s each on 16 vCPUs (AMD EPYC)."]}